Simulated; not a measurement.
{"series": "On the (110) face of a rutile difluoride, a metal atom takes 1 PMe₃", "what_changes": "the compound", "about": "These values are gathered from the members' own records, and the series may have further members that aren't given here. A pair of members is compared in the methods that have both. The methods disagree on it if two put it in opposite orders, each by more than any stated margin, and it's otherwise too close to tell if one is within that margin. Signs are counted likewise. A percentage is null where the mean size is within the margin. Agreement between methods doesn't show that they're right.", "quantities": [{"quantity": "the energy to take up the last ligand, in eV", "methods_and_checks": ["A model of a step in thermal atomic layer etching. Materials and reagents are varied systematically, so this pair needn't be a known or workable etch. Each value is the energy of its equation's right side less the left, so a large positive one is a very unfavourable step. What isn't in square brackets is a gas. Each gas is the one written molecule, though some would condense or form dimers, as those of Al and Ga do strongly. Plane-wave PAW DFT, with no zero-point terms. Learned potentials proposed the structures, r²SCAN+rVV10 converged them, and any other method is a single point on those. RPBE has no dispersion term, so can put a state that dispersion binds, as it does a large adsorbed molecule, far too high. This sort of step hasn't been checked against measurements on surfaces. With two or more ligands on the atom, one search alone can miss a far lower form. "], "members": [{"member": "MgF₂", "note": "[surface] + PMe₃ → [Mg with 1 PMe₃]. PMe₃ is trimethylphosphine.", "r²SCAN+rVV10": -1.42, "HSE06-D3(BJ)": -1.51, "rev-vdW-DF2": -1.24, "RPBE": -0.44, "ωB97M-V": -1.36}, {"member": "NiF₂", "note": "[surface] + PMe₃ → [Ni with 1 PMe₃]. PMe₃ is trimethylphosphine. Its own record lists a doubt.", "r²SCAN+rVV10": -2.27, "HSE06-D3(BJ)": -2.07, "rev-vdW-DF2": -2.17, "RPBE": -1.09, "ωB97M-V": -2.06}, {"member": "ZnF₂", "note": "[surface] + PMe₃ → [Zn with 1 PMe₃]. PMe₃ is trimethylphosphine.", "r²SCAN+rVV10": -1.99, "HSE06-D3(BJ)": -1.9, "rev-vdW-DF2": -1.77, "RPBE": -0.79, "ωB97M-V": -1.85}], "agreement": {"margin": 0.03, "all methods but RPBE": {"on_each_member's_sign": {"agree": 3, "disagree": 0}, "on_each_pair's_order": {"agree": 3, "disagree": 0}}, "all methods": {"on_each_member's_sign": {"agree": 3, "disagree": 0}, "on_each_pair's_order": {"agree": 3, "disagree": 0}}, "HSE06-D3(BJ) against r²SCAN+rVV10": {"on_each_member's_sign": {"agree": 3, "disagree": 0}, "on_each_pair's_order": {"agree": 3, "disagree": 0}, "mean_difference": 0.0667, "mean_absolute_difference_as_percent_of_the_mean_size": 6.7, "mean_absolute_difference_in_changes_between_members_as_percent_of_their_mean_size": 34.1}, "rev-vdW-DF2 against r²SCAN+rVV10": {"on_each_member's_sign": {"agree": 3, "disagree": 0}, "on_each_pair's_order": {"agree": 3, "disagree": 0}, "mean_difference": 0.167, "mean_absolute_difference_as_percent_of_the_mean_size": 8.8, "mean_absolute_difference_in_changes_between_members_as_percent_of_their_mean_size": 14.1}, "ωB97M-V against r²SCAN+rVV10": {"on_each_member's_sign": {"agree": 3, "disagree": 0}, "on_each_pair's_order": {"agree": 3, "disagree": 0}, "mean_difference": 0.137, "mean_absolute_difference_as_percent_of_the_mean_size": 7.2, "mean_absolute_difference_in_changes_between_members_as_percent_of_their_mean_size": 17.6}, "RPBE against r²SCAN+rVV10": {"on_each_member's_sign": {"agree": 3, "disagree": 0}, "on_each_pair's_order": {"agree": 3, "disagree": 0}, "mean_difference": 1.12, "mean_absolute_difference_as_percent_of_the_mean_size": 59.2, "mean_absolute_difference_in_changes_between_members_as_percent_of_their_mean_size": 25.9}}}, {"quantity": "the energy for the atom to leave with its ligands, in eV", "methods_and_checks": ["A model of a step in thermal atomic layer etching. Materials and reagents are varied systematically, so this pair needn't be a known or workable etch. Each value is the energy of its equation's right side less the left, so a large positive one is a very unfavourable step. What isn't in square brackets is a gas. Each gas is the one written molecule, though some would condense or form dimers, as those of Al and Ga do strongly. Plane-wave PAW DFT, with no zero-point terms. Learned potentials proposed the structures, r²SCAN+rVV10 converged them, and any other method is a single point on those. RPBE has no dispersion term, so can put a state that dispersion binds, as it does a large adsorbed molecule, far too high. This sort of step hasn't been checked against measurements on surfaces. With two or more ligands on the atom, one search alone can miss a far lower form. "], "members": [{"member": "MgF₂", "note": "[Mg with 1 PMe₃] → [vacancy] + MgF₂(PMe₃). In r²SCAN+rVV10 the vacancy can heal by 1.0 eV.", "r²SCAN+rVV10": 6.5, "HSE06-D3(BJ)": 6.34, "rev-vdW-DF2": 5.67, "RPBE": 3.97, "ωB97M-V": 6.3}, {"member": "NiF₂", "note": "[Ni with 1 PMe₃] → [vacancy] + NiF₂(PMe₃). In r²SCAN+rVV10 another spin of NiF₂(PMe₃) lies within 0.3 eV, which the other methods didn't calculate and may prefer. The Ni ion's spin changes, on which methods differ much. In r²SCAN+rVV10 the vacancy can heal by 0.9 eV. HSE06-D3(BJ) is less sure here. Its own record lists a doubt.", "r²SCAN+rVV10": 6.15, "HSE06-D3(BJ)": 5.87, "rev-vdW-DF2": 4.33, "RPBE": 2.41, "ωB97M-V": 6.31}, {"member": "ZnF₂", "note": "[Zn with 1 PMe₃] → [vacancy] + ZnF₂(PMe₃). In r²SCAN+rVV10 the vacancy can heal by 0.7 eV.", "r²SCAN+rVV10": 4.89, "HSE06-D3(BJ)": 4.42, "rev-vdW-DF2": 3.93, "RPBE": 1.9, "ωB97M-V": 4.71}], "agreement": {"margin": 0.03, "all methods but RPBE": {"on_each_member's_sign": {"agree": 3, "disagree": 0}, "on_each_pair's_order": {"agree": 2, "disagree": 0, "too_close_to_tell": 1}}, "all methods": {"on_each_member's_sign": {"agree": 3, "disagree": 0}, "on_each_pair's_order": {"agree": 2, "disagree": 0, "too_close_to_tell": 1}}, "HSE06-D3(BJ) against r²SCAN+rVV10": {"on_each_member's_sign": {"agree": 3, "disagree": 0}, "on_each_pair's_order": {"agree": 3, "disagree": 0}, "mean_difference": -0.303, "mean_absolute_difference_as_percent_of_the_mean_size": 5.2, "mean_absolute_difference_in_changes_between_members_as_percent_of_their_mean_size": 19.3}, "rev-vdW-DF2 against r²SCAN+rVV10": {"on_each_member's_sign": {"agree": 3, "disagree": 0}, "on_each_pair's_order": {"agree": 3, "disagree": 0}, "mean_difference": -1.2, "mean_absolute_difference_as_percent_of_the_mean_size": 20.6, "mean_absolute_difference_in_changes_between_members_as_percent_of_their_mean_size": 61.5}, "ωB97M-V against r²SCAN+rVV10": {"on_each_member's_sign": {"agree": 3, "disagree": 0}, "on_each_pair's_order": {"agree": 2, "disagree": 0, "too_close_to_tell": 1}, "mean_difference": -0.0733, "mean_absolute_difference_as_percent_of_the_mean_size": 3.1, "mean_absolute_difference_in_changes_between_members_as_percent_of_their_mean_size": 22.4}, "RPBE against r²SCAN+rVV10": {"on_each_member's_sign": {"agree": 3, "disagree": 0}, "on_each_pair's_order": {"agree": 3, "disagree": 0}, "mean_difference": -3.09, "mean_absolute_difference_as_percent_of_the_mean_size": 52.8, "mean_absolute_difference_in_changes_between_members_as_percent_of_their_mean_size": 75.2}}}, {"quantity": "the energy of the whole removal from this site, in eV", "methods_and_checks": ["A model of a step in thermal atomic layer etching. Materials and reagents are varied systematically, so this pair needn't be a known or workable etch. Each value is the energy of its equation's right side less the left, so a large positive one is a very unfavourable step. What isn't in square brackets is a gas. Each gas is the one written molecule, though some would condense or form dimers, as those of Al and Ga do strongly. Plane-wave PAW DFT, with no zero-point terms. Learned potentials proposed the structures, r²SCAN+rVV10 converged them, and any other method is a single point on those. RPBE has no dispersion term, so can put a state that dispersion binds, as it does a large adsorbed molecule, far too high. This sort of step hasn't been checked against measurements on surfaces. With two or more ligands on the atom, one search alone can miss a far lower form. "], "members": [{"member": "MgF₂", "note": "[surface] + PMe₃ → [vacancy] + MgF₂(PMe₃). In r²SCAN+rVV10 the vacancy can heal by 1.0 eV.", "r²SCAN+rVV10": 5.09, "HSE06-D3(BJ)": 4.83, "rev-vdW-DF2": 4.44, "RPBE": 3.53, "ωB97M-V": 4.94}, {"member": "NiF₂", "note": "[surface] + PMe₃ → [vacancy] + NiF₂(PMe₃). In r²SCAN+rVV10 another spin of NiF₂(PMe₃) lies within 0.3 eV, which the other methods didn't calculate and may prefer. The Ni ion's spin changes, on which methods differ much. In r²SCAN+rVV10 the vacancy can heal by 0.9 eV. HSE06-D3(BJ) is less sure here. Its own record lists a doubt.", "r²SCAN+rVV10": 3.88, "HSE06-D3(BJ)": 3.79, "rev-vdW-DF2": 2.16, "RPBE": 1.32, "ωB97M-V": 4.25}, {"member": "ZnF₂", "note": "[surface] + PMe₃ → [vacancy] + ZnF₂(PMe₃). In r²SCAN+rVV10 the vacancy can heal by 0.7 eV.", "r²SCAN+rVV10": 2.9, "HSE06-D3(BJ)": 2.52, "rev-vdW-DF2": 2.16, "RPBE": 1.11, "ωB97M-V": 2.86}], "agreement": {"margin": 0.03, "all methods but RPBE": {"on_each_member's_sign": {"agree": 3, "disagree": 0}, "on_each_pair's_order": {"agree": 2, "disagree": 0, "too_close_to_tell": 1}}, "all methods": {"on_each_member's_sign": {"agree": 3, "disagree": 0}, "on_each_pair's_order": {"agree": 2, "disagree": 0, "too_close_to_tell": 1}}, "HSE06-D3(BJ) against r²SCAN+rVV10": {"on_each_member's_sign": {"agree": 3, "disagree": 0}, "on_each_pair's_order": {"agree": 3, "disagree": 0}, "mean_difference": -0.243, "mean_absolute_difference_as_percent_of_the_mean_size": 6.1, "mean_absolute_difference_in_changes_between_members_as_percent_of_their_mean_size": 13.2}, "rev-vdW-DF2 against r²SCAN+rVV10": {"on_each_member's_sign": {"agree": 3, "disagree": 0}, "on_each_pair's_order": {"agree": 2, "disagree": 0, "too_close_to_tell": 1}, "mean_difference": -1.04, "mean_absolute_difference_as_percent_of_the_mean_size": 26.2, "mean_absolute_difference_in_changes_between_members_as_percent_of_their_mean_size": 48.9}, "ωB97M-V against r²SCAN+rVV10": {"on_each_member's_sign": {"agree": 3, "disagree": 0}, "on_each_pair's_order": {"agree": 3, "disagree": 0}, "mean_difference": 0.06, "mean_absolute_difference_as_percent_of_the_mean_size": 4.7, "mean_absolute_difference_in_changes_between_members_as_percent_of_their_mean_size": 23.7}, "RPBE against r²SCAN+rVV10": {"on_each_member's_sign": {"agree": 3, "disagree": 0}, "on_each_pair's_order": {"agree": 3, "disagree": 0}, "mean_difference": -1.97, "mean_absolute_difference_as_percent_of_the_mean_size": 49.8, "mean_absolute_difference_in_changes_between_members_as_percent_of_their_mean_size": 45.7}}}, {"quantity": "the energy of the whole removal from the bulk crystal, in eV", "methods_and_checks": ["A model of a step in thermal atomic layer etching. Materials and reagents are varied systematically, so this pair needn't be a known or workable etch. Each value is the energy of its equation's right side less the left, so a large positive one is a very unfavourable step. What isn't in square brackets is a gas. Each gas is the one written molecule, though some would condense or form dimers, as those of Al and Ga do strongly. Plane-wave PAW DFT, with no zero-point terms. Learned potentials proposed the structures, r²SCAN+rVV10 converged them, and any other method is a single point on those. RPBE has no dispersion term, so can put a state that dispersion binds, as it does a large adsorbed molecule, far too high. This sort of step hasn't been checked against measurements on surfaces. With two or more ligands on the atom, one search alone can miss a far lower form. "], "members": [{"member": "MgF₂", "note": "[Mg's share of the crystal] + PMe₃ → MgF₂(PMe₃).", "r²SCAN+rVV10": 3.25, "HSE06-D3(BJ)": 3.11, "rev-vdW-DF2": 2.83, "RPBE": 2.2, "ωB97M-V": 3.17}, {"member": "NiF₂", "note": "[Ni's share of the crystal] + PMe₃ → NiF₂(PMe₃). In r²SCAN+rVV10 another spin of NiF₂(PMe₃) lies within 0.3 eV, which the other methods didn't calculate and may prefer. The Ni ion's spin changes, on which methods differ much. Its own record lists a doubt.", "r²SCAN+rVV10": 1.91, "HSE06-D3(BJ)": 1.98, "rev-vdW-DF2": 0.64, "RPBE": 0.23, "ωB97M-V": 2.26}, {"member": "ZnF₂", "note": "[Zn's share of the crystal] + PMe₃ → ZnF₂(PMe₃).", "r²SCAN+rVV10": 1.72, "HSE06-D3(BJ)": 1.51, "rev-vdW-DF2": 1.23, "RPBE": 0.56, "ωB97M-V": 1.73}], "agreement": {"margin": 0.03, "all methods but RPBE": {"on_each_member's_sign": {"agree": 3, "disagree": 0}, "on_each_pair's_order": {"agree": 2, "disagree": 1}}, "all methods": {"on_each_member's_sign": {"agree": 3, "disagree": 0}, "on_each_pair's_order": {"agree": 2, "disagree": 1}}, "HSE06-D3(BJ) against r²SCAN+rVV10": {"on_each_member's_sign": {"agree": 3, "disagree": 0}, "on_each_pair's_order": {"agree": 3, "disagree": 0}, "mean_difference": -0.0933, "mean_absolute_difference_as_percent_of_the_mean_size": 6.1, "mean_absolute_difference_in_changes_between_members_as_percent_of_their_mean_size": 18.3}, "rev-vdW-DF2 against r²SCAN+rVV10": {"on_each_member's_sign": {"agree": 3, "disagree": 0}, "on_each_pair's_order": {"agree": 2, "disagree": 1}, "mean_difference": -0.727, "mean_absolute_difference_as_percent_of_the_mean_size": 31.7, "mean_absolute_difference_in_changes_between_members_as_percent_of_their_mean_size": 55.6}, "ωB97M-V against r²SCAN+rVV10": {"on_each_member's_sign": {"agree": 3, "disagree": 0}, "on_each_pair's_order": {"agree": 3, "disagree": 0}, "mean_difference": 0.0933, "mean_absolute_difference_as_percent_of_the_mean_size": 6.4, "mean_absolute_difference_in_changes_between_members_as_percent_of_their_mean_size": 28.1}, "RPBE against r²SCAN+rVV10": {"on_each_member's_sign": {"agree": 3, "disagree": 0}, "on_each_pair's_order": {"agree": 2, "disagree": 1}, "mean_difference": -1.3, "mean_absolute_difference_as_percent_of_the_mean_size": 56.5, "mean_absolute_difference_in_changes_between_members_as_percent_of_their_mean_size": 41.2}}}]}